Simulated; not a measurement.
{"formula": "ZrPd12Al3", "space_group": "P4/mmm", "property": "Bader charges", "method": {"name": "r²SCAN, with Bader's analysis of the density", "program": "our DFT code", "known_error": "In our tests on over 100 crystals, our DFT code's and VASP's mean charges of an element differed by 0.01 e in the median, and by about 0.3 e at most, in perchlorates, where our DFT code's match a calculation with all the electrons."}, "notes": ["Sites are numbered by element in the order of the structure's list, and are given only where an element's atoms differ by 0.05 e or more.", "A Bader charge is not an oxidation state: in a salt it's usually smaller, and in an alloy it also counts how the atoms share the space.", "Our own script averages the atoms' charges, and gives any maximum of the density on a bond between two like atoms of a non-metal or metalloid to those atoms.", "Electrons between the atoms, as in an electride, count as an atom's unless the density has a maximum there."], "values": {"mean_charges_e": {"Zr": 1.82, "Pd": -0.57, "Al": 1.69}, "charges_of_unlike_sites_e": {"Pd1": -0.58, "Pd2": -0.51, "Pd3": -0.53, "Pd4": -0.55, "Pd5": -0.64}, "mean_basin_volumes_Å3": {"Zr": 12.2, "Pd": 16.9, "Al": 7.6}}, "structure": {"cell": {"a": 3.928, "c": 15.448}, "sites": [["Zr", "1a", 0, 0, 0], ["Pd", "1c", 0.5, 0.5, 0], ["Pd", "1d", 0.5, 0.5, 0.5], ["Pd", "2h", 0.5, 0.5, 0.2536], ["Pd", "4i", 0, 0.5, 0.1308], ["Pd", "4i", 0, 0.5, 0.3771], ["Al", "1b", 0, 0, 0.5], ["Al", "2g", 0, 0, 0.2577]], "relaxed_in": "r²SCAN", "starting_structure": "a guess, made by putting other elements into a structure that a learned potential had relaxed, and scaling its cell"}, "ground_state": {"method": "r²SCAN", "program": "our DFT code", "energy_above_hull_meV_per_atom": 32, "magnetic_order": "none"}, "run_times": {"this_property": ["Our DFT code, r²SCAN single point with Bader charges (16 atoms, 864 k-points): 48 s on 16 vCPUs (Intel Xeon)."]}}